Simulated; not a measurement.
{"material": "C2/m Sc₂Si₂O₇(010) on R-3m RbLuO₂(0001)", "family": "junctions of semiconductors and insulators", "design": {"substrate": "RbLuO2", "film": "Sc2Si2O7", "fit": 1}, "method": "One abrupt interface between two stoichiometric slabs in vacuum, at 0 K, with the film strained to the substrate. Indices are on the axes of each space group's standard setting. Each crystal was relaxed beforehand in r²SCAN+rVV10 in VASP. The learned potential PET-MAD ranked its faces and endings, and with D3 chose the arrangement, and but for magnetic metals and some other magnets set the film's thinning and inner displacements and each slab's far face, which DFT holds as they are. r²SCAN+rVV10 in our DFT code (PAW, 480 eV, dipole correction) relaxed up to 6 Å on each side of the interface, and the same atoms of each slab alone, for up to three pairs of endings. The values are those of the pair with the highest work of separation less the cost of its two cuts, which is the potential's less what the bare slabs gain in DFT. Band edges are those of the unstrained bulk crystals in HSE06, plus any spin–orbit shift from r²SCAN in VASP, lined up by the atoms' potentials in each slab's middle, and followed to the interface along any field there.", "check_against_measurements": {"summary": "The valence offsets were compared with published measurements on 103 pairs, whatever face was measured, and the conduction offsets on 40, many of them derived from measured gaps. They were 0.91 and 0.93 eV off (root mean square). Half of the valence offsets were within 0.38 eV, but 19 missed by over 1 eV, and the worst by 3.9 eV. Sorted afterwards, those with a face that is said to be made neutral by a partly filled plane, or with a warning of a field, did no better than predicting no change, and those with a gap of over 6 eV were about 1.2 eV off. The work and the dipole are unchecked. About a fifth of the library was added after this comparison: most of its magnets, ordered alloys and semimetals, every crystal of over 24 atoms, and those with Pr, Nd or a noble gas.", "properties": {"valence offset": {"bar": "missed, with a mean error in a change of 0.92 eV, against a bar of 0.35 and 1.76 for predicting no change", "least_change_taken_as_resolved": "0.95 eV"}, "conduction offset": {"bar": "missed, with a mean error in a change of 0.70 eV, against a bar of 0.35 and 1.42 for predicting no change", "least_change_taken_as_resolved": "0.95 eV"}}}, "known_limit": "Where our DFT code holds a lanthanide's 4f shell in the core, it uses pslibrary's PAW files with an added f projector. That projector was set by agreement with VASP, so a repeat in VASP isn't wholly independent.", "warnings": ["The 4f electrons of Lu are held in the core, as for a trivalent atom, by pslibrary's PAW files with an added f projector that was set by agreement with VASP.", "Nothing tests how far the two crystals would react in time, or whether this interface could be grown. Other faces, endings or oxygen contents can give very different values."], "caution": "Some of these results are doubtful; see the notes after them.", "substrate": {"formula": "RbLuO2", "space_group": "R-3m", "lattice_lengths_A": [3.366, 3.366, 19.334], "face": "(0001)", "cells_in_the_ending": 2, "outer_planes_before_relaxing": "Rb, O₂ at 2.1 Å", "on_the_relaxed_bare_face": "each element's outermost atom lies at a depth of 0.0 Å for Rb, 1.8 Å for O and 2.9 Å for Lu", "hse06_gap_eV": 5.17, "r2scan_rvv10_gap_without_spin_orbit_coupling_eV": 4.17, "spin_orbit_coupling_included": true, "bare_ionisation_energy_eV": 2.13, "bare_electron_affinity_eV": -3.04}, "film": {"formula": "Sc2Si2O7", "space_group": "C2/m", "lattice_lengths_A": [6.513, 8.496, 4.681], "face": "(010)", "cells_in_the_ending": 1, "outer_planes_before_relaxing": "ScO₂, Si₂O₃ at 1.6 Å, ScO₂ at 3.1 Å", "on_the_relaxed_bare_face": "each element's outermost atom lies at a depth of 0.0 Å for O, 0.1 Å for Sc and 1.4 Å for Si", "note": "The lattice lengths are the unstrained crystal's, and the bare levels the strained film's.", "hse06_gap_eV": 6.39, "r2scan_rvv10_gap_without_spin_orbit_coupling_eV": 4.94, "spin_orbit_coupling_included": false, "bare_ionisation_energy_eV": 7.3, "bare_electron_affinity_eV": 0.91}, "fit": "2 cells of Sc₂Si₂O₇(010) on 6 of RbLuO₂(0001), with [100] along [1-210], in 58.9 Å² and 182 atoms; the film is strained by +4.1% and −4.9% in the plane and +0.5% along its normal", "values": {"valence_offset_eV": -0.96, "conduction_offset_eV": 0.25, "work_of_separation_J_per_m2": 0.83, "shortest_distance_across_A": 2.18, "interface_dipole_eV": 4.21, "alignment": "straddling (type I), with the lower conduction edge in RbLuO₂ and the higher valence edge in RbLuO₂"}, "standard_errors": {}, "definitions": {"valence_offset_eV": "The film's valence edge less the substrate's.", "conduction_offset_eV": "The film's conduction edge less the substrate's.", "work_of_separation_J_per_m2": "The energy to part the interface into two relaxed slabs, with the film still strained.", "shortest_distance_across_A": "The shortest distance between an atom of the substrate and one of the film.", "interface_dipole_eV": "How far joining raises the film's levels against the substrate's, from where a common vacuum level puts them."}, "search": ["the learned potential PET-MAD, with D3's dispersion, relaxed 32 placings, and has a work of separation of 0.75 J/m² for this one", "RbLuO₂(0001) is made neutral by a partly filled outer plane, and ends, before relaxing and in 2 cells of its face, in Rb, O₂ at 2.1 Å", "Sc₂Si₂O₇ ends, before relaxing and in one cell of its face, in ScO₂, Si₂O₃ at 1.6 Å, ScO₂ at 3.1 Å"], "other_endings": [], "bonding": "shortest distance across 2.18 Å (Sc–O, the film's atom first); contacts within 1.17 times their covalent radii and 0.7 Å of both atoms' shortest: Sc–O 3.4 per nm² at 2.18 Å, O–Rb 20.4 per nm² at 2.62–3.26 Å, Si–Rb 6.8 per nm² at 3.18–3.21 Å", "structure": {"cell_A": [[-6.733, 0.0, 0.0], [-1.683, -8.746, 0.0], [0.0, 0.0, 53.76]], "symbols": "Rb O O Lu Lu O O Rb Rb O O Lu Lu O O Rb Rb O O Lu Lu O O Rb Rb O O Lu Lu O O Rb Rb O O Lu Lu O O Rb Rb O O Lu Lu O O Rb Rb O O Lu Lu O O Rb Rb O O Lu Lu O O Rb Rb O O Lu Lu O O Rb Sc O O Si Si O O O O O Sc Sc O O Si Si O O O O O Sc Sc O O Si Si O O O O O Sc Sc O O Si Si O O O O O Sc Sc O O Si Si O O O O O Sc Sc O O Si Si O O O O O Sc Sc O O Si Si O O O O O Sc Sc O O Si Si O O O O O Sc Sc O O Si Si O O O O O Sc Sc O O Si Si O O O O O Sc", "substrate_atoms": 72, "positions_from_the_learned_potential_A": [[-6.83, -5.89, 6.87], [-1.65, -6.78, 8.83], [-5.1, -6.83, 8.75], [-5.04, -4.85, 9.83], [-6.75, -7.78, 9.93], [-6.72, -5.82, 11.06], [-0.03, -0.01, 11.02], [-5.05, -6.8, 13.11], [-1.68, -6.8, 13.11], [-6.73, -7.77, 15.22], [-5.05, -4.86, 15.22], [-8.42, -8.75, 16.33], [-6.73, -5.83, 16.33], [-5.05, -6.8, 17.44], [-1.68, -6.8, 17.44], [-5.05, -4.86, 19.55], [-6.73, -7.77, 19.55], [-6.81, -5.8, 21.65], [-0.02, -0.02, 21.58], [-1.71, -6.85, 22.87], [-5.04, -6.83, 22.63], [-5.04, -4.9, 23.72], [-6.69, -7.8, 23.75], [-6.06, -6.06, 25.75], [-3.46, -0.06, 6.87], [-5.01, -0.95, 8.83], [-1.74, -1.0, 8.75], [-3.36, -7.77, 9.83], [-3.38, -1.95, 9.93], [-5.03, -8.74, 11.06], [-5.08, -2.93, 11.02], [-1.68, -0.97, 13.11], [-5.05, -0.97, 13.11], [-3.37, -1.94, 15.22], [-3.37, -7.77, 15.22], [-5.05, -2.92, 16.33], [-5.05, -8.75, 16.33], [-1.68, -0.97, 17.44], [-5.05, -0.97, 17.44], [-3.37, -7.77, 19.55], [-3.37, -1.94, 19.55], [-3.39, -0.04, 21.5], [-5.11, -2.97, 21.63], [-5.1, -0.99, 22.7], [-1.69, -1.0, 22.75], [-3.45, -7.82, 23.75], [-3.38, -1.95, 23.68], [-3.39, -0.12, 25.65], [-1.78, -2.97, 6.87], [-3.33, -3.86, 8.83], [-6.79, -3.92, 8.75], [-6.72, -1.94, 9.83], [-1.7, -4.87, 9.93], [-1.67, -2.91, 11.06], [-3.39, -5.85, 11.02], [-6.73, -3.89, 13.11], [-3.37, -3.89, 13.11], [-1.68, -4.86, 15.22], [-6.73, -1.94, 15.22], [-3.37, -5.83, 16.33], [-1.68, -2.92, 16.33], [-6.73, -3.89, 17.44], [-3.37, -3.89, 17.44], [-6.73, -1.94, 19.55], [-1.68, -4.86, 19.55], [-1.65, -3.0, 21.64], [-3.32, -5.83, 21.59], [-3.36, -3.93, 22.75], [-6.78, -3.92, 22.84], [-6.76, -1.92, 23.98], [-1.72, -4.96, 24.23], [-4.8, -3.03, 25.59], [-1.84, -5.39, 46.8], [-6.88, -4.32, 46.89], [-2.7, -2.09, 46.89], [-3.24, -2.78, 45.54], [-6.34, -3.63, 45.54], [-4.79, -3.21, 45.65], [-2.42, -4.2, 45.33], [-7.15, -2.21, 45.33], [-3.02, -1.92, 44.16], [-6.56, -4.48, 44.16], [-1.84, -5.39, 43.73], [-5.21, -5.39, 42.84], [-3.26, -4.47, 42.5], [-6.32, -1.94, 42.5], [-6.59, -2.81, 41.17], [-2.99, -3.6, 41.17], [-1.42, -3.2, 41.17], [-5.72, -4.19, 41.17], [-3.86, -2.22, 41.17], [-6.32, -1.95, 39.82], [-3.25, -4.46, 39.82], [-5.21, -5.39, 39.52], [-1.84, -5.39, 38.54], [-6.62, -4.46, 38.25], [-2.95, -1.95, 38.25], [-3.22, -2.81, 36.9], [-6.36, -3.6, 36.9], [-4.79, -3.2, 36.9], [-2.35, -4.19, 36.9], [-0.5, -2.22, 36.9], [-2.96, -1.95, 35.55], [-6.62, -4.46, 35.55], [-1.84, -5.39, 35.25], [-5.21, -5.39, 34.27], [-3.25, -4.46, 33.98], [-6.32, -1.95, 33.98], [-6.59, -2.81, 32.63], [-2.99, -3.6, 32.63], [-1.42, -3.2, 32.63], [-5.72, -4.19, 32.63], [-3.86, -2.22, 32.63], [-6.33, -1.91, 31.29], [-3.22, -4.5, 31.27], [-5.16, -5.43, 31.01], [-1.82, -5.51, 30.02], [-6.54, -4.63, 29.62], [-2.99, -1.87, 29.69], [-3.17, -2.84, 28.42], [-6.34, -3.57, 28.44], [-4.76, -3.22, 28.31], [-2.42, -4.27, 28.54], [-7.12, -2.17, 28.7], [-2.63, -2.31, 26.99], [-6.95, -3.88, 26.96], [-2.01, -5.14, 26.71], [-1.0, -1.02, 46.8], [-7.72, -8.69, 46.89], [-3.54, -6.46, 46.89], [-4.08, -7.16, 45.54], [-7.18, -8.0, 45.54], [-5.63, -7.58, 45.65], [-3.27, -8.58, 45.33], [-7.99, -6.58, 45.33], [-3.86, -6.3, 44.16], [-5.72, -0.11, 44.16], [-1.0, -1.02, 43.73], [-4.37, -1.02, 42.84], [-2.41, -0.1, 42.5], [-7.16, -6.31, 42.5], [-7.43, -7.19, 41.17], [-3.83, -7.97, 41.17], [-2.26, -7.57, 41.17], [-6.56, -8.56, 41.17], [-4.7, -6.6, 41.17], [-7.16, -6.33, 39.82], [-2.41, -0.08, 39.82], [-4.37, -1.02, 39.52], [-1.0, -1.02, 38.54], [-5.78, -0.09, 38.25], [-3.8, -6.33, 38.25], [-4.06, -7.19, 36.9], [-7.2, -7.97, 36.9], [-5.63, -7.57, 36.9], [-3.19, -8.56, 36.9], [-1.34, -6.6, 36.9], [-3.8, -6.33, 35.55], [-5.78, -0.08, 35.55], [-1.0, -1.02, 35.25], [-4.37, -1.02, 34.27], [-2.41, -0.09, 33.98], [-7.16, -6.33, 33.98], [-7.43, -7.19, 32.63], [-3.83, -7.97, 32.63], [-2.26, -7.57, 32.63], [-6.56, -8.56, 32.63], [-4.7, -6.6, 32.63], [-7.14, -6.33, 31.29], [-2.45, -0.06, 31.28], [-4.4, -0.99, 31.01], [-1.0, -0.85, 30.07], [-7.49, -8.67, 29.69], [-3.7, -6.48, 29.69], [-4.0, -7.21, 28.25], [-7.19, -7.99, 28.24], [-5.59, -7.6, 28.22], [-3.21, -8.64, 28.17], [-7.95, -6.54, 28.07], [-3.67, -6.26, 26.97], [-5.81, -0.27, 27.01], [-0.75, -1.41, 26.9]], "relaxed_positions_A": [[-6.83, -5.89, 6.87], [-1.65, -6.78, 8.83], [-5.1, -6.83, 8.75], [-5.04, -4.85, 9.83], [-6.75, -7.78, 9.93], [-6.72, -5.82, 11.06], [-0.03, -0.01, 11.02], [-5.05, -6.8, 13.11], [-1.68, -6.8, 13.11], [-6.73, -7.77, 15.22], [-5.05, -4.86, 15.22], [-8.42, -8.75, 16.33], [-6.73, -5.83, 16.33], [-5.05, -6.8, 17.44], [-1.68, -6.8, 17.44], [-5.05, -4.86, 19.55], [-6.73, -7.77, 19.55], [-6.88, -5.75, 21.72], [-0.05, -0.03, 21.69], [-1.75, -6.84, 22.92], [-5.07, -6.8, 22.64], [-5.06, -4.89, 23.68], [-6.7, -7.77, 23.72], [-5.98, -6.14, 25.73], [-3.46, -0.06, 6.87], [-5.01, -0.95, 8.83], [-1.74, -1.0, 8.75], [-3.36, -7.77, 9.83], [-3.38, -1.95, 9.93], [-5.03, -8.74, 11.06], [-5.08, -2.93, 11.02], [-1.68, -0.97, 13.11], [-5.05, -0.97, 13.11], [-3.37, -1.94, 15.22], [-3.37, -7.77, 15.22], [-5.05, -2.92, 16.33], [-5.05, -8.75, 16.33], [-1.68, -0.97, 17.44], [-5.05, -0.97, 17.44], [-3.37, -7.77, 19.55], [-3.37, -1.94, 19.55], [-3.43, -0.03, 21.56], [-5.19, -2.93, 21.72], [-5.06, -0.91, 22.73], [-1.72, -0.98, 22.8], [-3.49, -7.79, 23.73], [-3.43, -1.93, 23.66], [-3.28, -0.17, 25.67], [-1.78, -2.97, 6.87], [-3.33, -3.86, 8.83], [-6.79, -3.92, 8.75], [-6.72, -1.94, 9.83], [-1.7, -4.87, 9.93], [-1.67, -2.91, 11.06], [-3.39, -5.85, 11.02], [-6.73, -3.89, 13.11], [-3.37, -3.89, 13.11], [-1.68, -4.86, 15.22], [-6.73, -1.94, 15.22], [-3.37, -5.83, 16.33], [-1.68, -2.92, 16.33], [-6.73, -3.89, 17.44], [-3.37, -3.89, 17.44], [-6.73, -1.94, 19.55], [-1.68, -4.86, 19.55], [-1.66, -2.96, 21.74], [-3.33, -5.8, 21.63], [-3.44, -3.88, 22.71], [-6.8, -3.92, 22.89], [-6.94, -1.87, 24.33], [-1.75, -4.98, 24.36], [-4.63, -3.15, 25.56], [-1.71, -5.39, 46.65], [-6.75, -4.31, 46.74], [-2.57, -2.08, 46.74], [-3.11, -2.78, 45.39], [-6.21, -3.62, 45.39], [-4.66, -3.2, 45.5], [-2.3, -4.2, 45.18], [-7.02, -2.2, 45.18], [-2.89, -1.92, 44.01], [-6.43, -4.48, 44.01], [-1.71, -5.38, 43.58], [-5.08, -5.39, 42.69], [-3.13, -4.47, 42.36], [-6.19, -1.93, 42.36], [-6.46, -2.81, 41.02], [-2.86, -3.59, 41.02], [-1.29, -3.19, 41.02], [-5.59, -4.18, 41.02], [-3.73, -2.22, 41.02], [-6.19, -1.95, 39.67], [-3.12, -4.45, 39.67], [-5.08, -5.39, 39.37], [-1.71, -5.39, 38.39], [-6.49, -4.45, 38.1], [-2.82, -1.95, 38.1], [-3.09, -2.81, 36.75], [-6.23, -3.59, 36.75], [-4.66, -3.19, 36.75], [-2.22, -4.18, 36.75], [-0.37, -2.22, 36.75], [-2.83, -1.95, 35.4], [-6.49, -4.45, 35.4], [-1.71, -5.39, 35.1], [-5.08, -5.39, 34.12], [-3.12, -4.45, 33.83], [-6.19, -1.95, 33.83], [-6.46, -2.81, 32.48], [-2.86, -3.59, 32.48], [-1.29, -3.19, 32.48], [-5.59, -4.18, 32.48], [-3.73, -2.22, 32.48], [-6.2, -1.91, 31.14], [-3.1, -4.49, 31.14], [-5.03, -5.42, 30.84], [-1.7, -5.54, 29.85], [-6.42, -4.61, 29.5], [-2.87, -1.85, 29.54], [-3.03, -2.85, 28.3], [-6.23, -3.55, 28.31], [-4.63, -3.22, 28.22], [-2.27, -4.26, 28.43], [-6.99, -2.15, 28.49], [-2.47, -2.37, 26.84], [-6.81, -3.91, 26.82], [-1.92, -5.11, 26.52], [-0.87, -1.01, 46.65], [-7.59, -8.68, 46.74], [-3.41, -6.46, 46.74], [-3.95, -7.15, 45.39], [-7.05, -7.99, 45.39], [-5.5, -7.58, 45.5], [-3.14, -8.57, 45.18], [-7.86, -6.57, 45.18], [-3.73, -6.29, 44.01], [-5.59, -0.11, 44.01], [-0.87, -1.01, 43.58], [-4.24, -1.01, 42.69], [-2.28, -0.1, 42.36], [-7.03, -6.3, 42.36], [-7.3, -7.18, 41.02], [-3.7, -7.96, 41.02], [-2.14, -7.57, 41.02], [-6.43, -8.56, 41.02], [-4.57, -6.59, 41.02], [-7.04, -6.32, 39.67], [-2.28, -0.08, 39.67], [-4.24, -1.01, 39.37], [-0.87, -1.01, 38.39], [-5.65, -0.08, 38.1], [-3.67, -6.32, 38.1], [-3.93, -7.18, 36.75], [-7.07, -7.96, 36.75], [-5.5, -7.57, 36.75], [-3.06, -8.56, 36.75], [-1.21, -6.59, 36.75], [-3.67, -6.32, 35.4], [-5.65, -0.08, 35.4], [-0.87, -1.01, 35.1], [-4.24, -1.01, 34.12], [-2.28, -0.08, 33.83], [-7.03, -6.32, 33.83], [-7.3, -7.18, 32.48], [-3.7, -7.96, 32.48], [-2.14, -7.57, 32.48], [-6.43, -8.56, 32.48], [-4.57, -6.59, 32.48], [-7.0, -6.32, 31.15], [-2.32, -0.07, 31.14], [-4.29, -0.99, 30.84], [-0.89, -0.85, 29.84], [-7.38, -8.66, 29.56], [-3.62, -6.46, 29.56], [-3.9, -7.2, 28.13], [-7.11, -8.01, 28.09], [-5.5, -7.6, 28.07], [-3.1, -8.61, 28.03], [-7.86, -6.55, 27.94], [-3.59, -6.21, 26.86], [-5.72, -0.28, 26.85], [-0.55, -1.57, 26.46]], "largest_force_eV_per_A": 0.041}, "notes_on_the_results": {"warnings": ["The slab of RbLuO₂ carries a field, by which its levels are put 0.14 eV lower at the interface than in its middle. The values are less sure for that.", "Alone, the slab of RbLuO₂ has states deep in its gap, as a face that isn't fully reconstructed does. Its bare levels, the dipole and the work may therefore be far from a real surface's, and so may the line-up where the crystals hardly bond.", "The joined cell has rearranged, moving an atom of Rb in RbLuO₂ by 3.0 Å, and another search could end elsewhere.", "Alone, the slab of RbLuO₂ has rearranged, moving an atom of Rb by 3.3 Å, much as in the joined cell. Its bare levels are that slab's, and the work is measured against it."]}, "run_times": ["structure search with the learned potential PET-MAD and D3 (182 atoms): 657 s on 16 vCPUs (AMD EPYC).", "r²SCAN+rVV10 potentials and edges of a bulk crystal in our DFT code (4 atoms): 2 s on 16 vCPUs (AMD EPYC).", "HSE06 band edges of a bulk crystal in our DFT code (4 atoms): 14 s on 16 vCPUs (AMD EPYC).", "r²SCAN+rVV10 potentials and edges of a bulk crystal in our DFT code (11 atoms): 5 s on 16 vCPUs (AMD EPYC).", "HSE06 band edges of a bulk crystal in our DFT code (11 atoms): 7 s on 16 vCPUs (AMD EPYC).", "r²SCAN+rVV10 relaxation of a slab in our DFT code, 2 runs (72 to 182 atoms): 390 to 3,737 s each on 16 vCPUs (AMD EPYC).", "r²SCAN+rVV10 single point of a slab in our DFT code, 2 runs (72 to 182 atoms): 190 to 1,214 s each on 16 vCPUs (AMD EPYC).", "r²SCAN+rVV10 relaxation of a slab in our DFT code (110 atoms): 57 s on 16 vCPUs (AMD EPYC).", "r²SCAN+rVV10 single point of a slab in our DFT code (110 atoms): 59 s on 16 vCPUs (AMD EPYC)."]}